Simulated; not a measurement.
{"formula": "LaYGa", "space_group": "Pnma", "property": "Bader charges", "method": {"name": "r²SCAN, with Bader's analysis of the density", "program": "our DFT code", "known_error": "In our tests on over 100 crystals, our DFT code's and VASP's mean charges of an element differed by 0.01 e in the median, and by about 0.3 e at most, in perchlorates, where our DFT code's match a calculation with all the electrons."}, "notes": ["A Bader charge is not an oxidation state: in a salt it's usually smaller, and in an alloy it also counts how the atoms share the space.", "Our own script averages the atoms' charges, and gives any maximum of the density on a bond between two like atoms of a non-metal or metalloid to those atoms.", "Electrons between the atoms, as in an electride, count as an atom's unless the density has a maximum there.", "The remaining notes are on the crystal's structure and ground state.", "r²SCAN can give a metal moments that are too large, or that the real one lacks, and can choose the wrong order."], "values": {"mean_charges_e": {"La": 1.02, "Y": 1.27, "Ga": -2.29}, "mean_basin_volumes_Å3": {"La": 29.0, "Y": 20.3, "Ga": 38.1}}, "structure": {"cell": {"a": 8.292, "b": 4.788, "c": 8.801}, "sites": [["La", "4c", 0.0239, 0.25, 0.1649], ["Y", "4c", 0.1442, 0.25, 0.5755], ["Ga", "4c", 0.2806, 0.25, 0.887]], "relaxed_in": "r²SCAN", "starting_structure": "a guess, made by putting other elements into another crystal's structure, and relaxing or resizing it with learned potentials"}, "ground_state": {"method": "r²SCAN", "program": "our DFT code", "energy_above_hull_meV_per_atom": 2, "magnetic_order": "ferromagnetic"}, "run_times": {"this_property": ["Our DFT code, r²SCAN single point with Bader charges (12 atoms, 270 k-points, spin-polarised): 96 s on 16 vCPUs (AMD EPYC)."]}}